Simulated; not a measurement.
{"formula": "Fr4HgSb2", "space_group": "R-3m", "property": "orbital make-up of the electronic states", "method": {"name": "r²SCAN+rVV10, with Löwdin's projections of the states", "program": "our DFT code", "known_error": "In our tests on 61 crystals, our DFT code and VASP agreed within 0.05 eV on a centre and 1 point on a share nine times in ten, but another choice of orbitals often changes a share by 10 to 60% of itself, and typically moves a centre by 0.1 eV, or by 0.3 for an early metal's d and 0.7 for a metal's p."}, "notes": ["Our DFT code projects the states on free atoms' orbitals, made orthogonal by Löwdin's method, and our own script averages over energy, so counts and shares are approximate.", "A shell's centre is the mean energy of the middle 80% of its filled states, over all its element's atoms, and its marks are the means around their 10% and 90% points. Its count includes its share of the bonds, so a formally empty shell has one too.", "Energies are from the valence-band top, and states are counted down to −17 eV. A shell may have gaps between its marks, so its centre is a mean and needn't be a level. Weight in a distant band can pull a mark far out, and the centre too.", "The shares of the highest filled and the lowest empty state are means over any states that are degenerate with them. Those within 0.3 eV can differ, since a flatter band nearby can outweigh that state.", "These states are calculated without spin–orbit coupling, which would split Hg 5d and Sb 5p.", "The remaining notes are on the crystal's structure and ground state.", "Nearly all the compounds of Fr from which the hull is built are copies of like elements' compounds, so a missing competing phase is likelier than usual.", "Without spin–orbit coupling, a narrow gap in r²SCAN+rVV10 of a compound of Sb, Te, Hg or Tl can be too wide as well as too narrow."], "caution": "Some of these results are doubtful; see the notes after them.", "structure": {"cell": {"a": 6.538, "c": 31.422}, "sites": [["Fr", "6c", 0, 0, 0.2072], ["Fr", "6c", 0, 0, 0.3737], ["Hg", "3a", 0, 0, 0], ["Sb", "6c", 0, 0, 0.0847]], "relaxed_in": "r²SCAN+rVV10", "starting_structure": "a guess, made by putting other elements into another crystal's structure, with its cell estimated from like compounds, by learned potentials and a fit to DFT's volumes"}, "values": {"filled_shells": {"Hg 5d": {"electrons_per_atom": 9.9, "centre_eV": -7.18, "lower_mark_eV": -8.0, "upper_mark_eV": -6.8}, "Sb 5s": {"electrons_per_atom": 1.8, "centre_eV": -8.04, "lower_mark_eV": -9.6, "upper_mark_eV": -5.4}, "Sb 5p": {"electrons_per_atom": 4.5, "centre_eV": -0.8, "lower_mark_eV": -3.2, "upper_mark_eV": -0.2}}, "shares_within_0.3_eV_of_the_valence_band_top_percent": {"Sb 5p": 88, "Hg 5d": 1, "the rest": 11}, "shares_within_0.3_eV_of_the_conduction_band_bottom_percent": {"Sb 5s": 18, "Sb 5p": 9, "Hg 5d": 1, "the rest": 72}, "shares_of_the_highest_filled_state_percent": {"Sb 5p": 93, "Hg 5d": 1, "the rest": 6}, "shares_of_the_lowest_empty_state_percent": {"Sb 5s": 19, "Sb 5p": 4, "Hg 5d": 1, "the rest": 75}}, "ground_state": {"method": "r²SCAN+rVV10", "program": "our DFT code", "energy_above_hull_meV_per_atom": 0, "magnetic_order": "none"}, "notes_on_the_results": {"notes": ["The rest of the states lies in shells that aren't named, such as most elements' outer s, or in no orbital, as between the atoms. At the conduction-band bottom it is so large that the named shells are a poor description. Most metals' empty p shells aren't projected on, so their neighbours' counts and shares take in part of that weight."]}, "run_times": {"this_property": ["Our DFT code, r²SCAN+rVV10 single point with density of states (7 atoms, 6×6×6 k-mesh, 10×10×10 k-mesh for the density of states): 94 s on 16 vCPUs (Intel Xeon)."]}}